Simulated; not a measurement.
{"formula": "La3Ga5GeO14", "space_group": "P321", "property": "effective masses", "method": {"name": "r²SCAN without spin–orbit coupling or phonons, as the bare bands' conductivity masses, averaged over each edge's carriers at 300 K", "program": "The DFT code and BoltzTraP2 26.3.1", "known_error": "We have no test on bands as narrow as its holes', whose masses depend strongly on the functional, and whose real carriers often hop as small polarons, while in our tests the electrons' masses of 12 semiconductors were 8% off HSE06's."}, "notes": ["A carrier's mass is the harmonic mean over directions.", "The distance to the next band is the least at one k-point, among the states within 0.1 eV of the edge.", "Coordinates of k are in the reciprocal axes of the conventional cell.", "The remaining notes are on the crystal's structure and ground state.", "The gap in r²SCAN is typically 20 to 30% too narrow, by our tests."], "values": {"electron_mass_mₑ": 0.46, "electron_masses_by_direction_mₑ": {"in the ab plane": 0.48, "along c": 0.43}, "electron_density_of_states_mass_mₑ": 0.45, "effective_density_of_conduction_states_at_300_K_per_cm3": 7.6e+18, "conduction_bottom_at": "Γ", "distance_to_the_next_conduction_band_eV": 0.99, "hole_mass_mₑ": 4.4, "hole_masses_by_direction_mₑ": {"in the ab plane": 4.2, "along c": 4.9}, "hole_density_of_states_mass_mₑ": 7.4, "effective_density_of_valence_states_at_300_K_per_cm3": 5e+20, "valence_top_at": "near k = (0, 0, 0.46)", "distance_to_the_next_valence_band_eV": 0.0}, "structure": {"cell": {"a": 8.234, "c": 5.067}, "sites": [["La", "3e", 0.4231, 0, 0], ["Ga", "2d", "1/3", "2/3", 0.4692], ["Ga", "3f", 0.7635, 0, 0.5], ["Ge", "1a", 0, 0, 0], ["O", "2d", "1/3", "2/3", 0.8245], ["O", "6g", 0.0785, 0.2122, 0.7731], ["O", "6g", 0.1491, 0.6946, 0.3064]], "relaxed_in": "r²SCAN", "starting_structure": "a guess, made by putting other elements into another crystal's structure, and relaxing or resizing it with learned potentials"}, "ground_state": {"method": "r²SCAN", "program": "dft", "energy_above_hull_meV_per_atom": 0, "magnetic_order": "none"}, "run_times": {"this_property": ["r²SCAN single point with band energies, 5 runs (23 atoms, 36 k-points): from 10 s (bands at 31 k-points) to 80 s (bands at 320 k-points) on 16 vCPUs (AMD EPYC), summing to 3.2 min.", "r²SCAN single point with band energies (23 atoms, 36 k-points, bands at 1 k-point): 14 s on 4 vCPUs (AMD EPYC).", "BoltzTraP2, band interpolation and Boltzmann transport (23 atoms, 8 bands, 231 irreducible k-points): 5 s on 4 vCPUs (AMD EPYC).", "Together these used 52 vCPU-minutes."]}}